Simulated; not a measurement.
{"material": "C2/m BiS₂(110) on R3m MoS₂(0001)", "family": "junctions of semiconductors and insulators", "design": {"substrate": "MoS2 R3m", "film": "BiS2", "fit": 1}, "method": "One abrupt interface between two stoichiometric slabs in vacuum, at 0 K, with the film strained to the substrate. Indices are on the axes of each space group's standard setting. Each crystal was relaxed beforehand in r²SCAN+rVV10 in VASP. The learned potential PET-MAD ranked its faces and endings, and with D3 chose the arrangement, and but for magnetic metals and some other magnets set the film's thinning and inner displacements and each slab's far face, which DFT holds as they are. r²SCAN+rVV10 in our DFT code (PAW, 480 eV, dipole correction) relaxed up to 6 Å on each side of the interface, and the same atoms of each slab alone, for up to three pairs of endings. The values are those of the pair with the highest work of separation less the cost of its two cuts, which is the potential's less what the bare slabs gain in DFT. Band edges are those of the unstrained bulk crystals in HSE06, plus any spin–orbit shift, lined up by the atoms' potentials in each slab's middle, and followed to the interface along any field there. The spin–orbit shifts of BiS₂ are HSE06's own, on that build. They're how far the whole zone's edges move, against the mean potential, when the coupling is turned on. The spin–orbit shifts of MoS₂ are from r²SCAN in VASP.", "check_against_measurements": {"summary": "The valence offsets were compared with published measurements on 103 pairs, whatever face was measured, and the conduction offsets on 40, many of them derived from measured gaps. They were 0.91 and 0.93 eV off (root mean square). Half of the valence offsets were within 0.38 eV, but 19 missed by over 1 eV, and the worst by 3.9 eV. Sorted afterwards, those with a face that is said to be made neutral by a partly filled plane, or with a warning of a field, did no better than predicting no change, and those with a gap of over 6 eV were about 1.2 eV off. The work and the dipole are unchecked. About a fifth of the library was added after this comparison: most of its magnets, ordered alloys and semimetals, every crystal of over 24 atoms, and those with Pr, Nd or a noble gas.", "properties": {"valence offset": {"bar": "missed, with a mean error in a change of 0.92 eV, against a bar of 0.35 and 1.76 for predicting no change", "least_change_taken_as_resolved": "0.95 eV"}, "conduction offset": {"bar": "missed, with a mean error in a change of 0.70 eV, against a bar of 0.35 and 1.42 for predicting no change", "least_change_taken_as_resolved": "0.95 eV"}}}, "known_limit": "Our DFT code often warns that a k-mesh, which is shifted off Γ, lacks the crystal's symmetry. For 107 bulk crystals with that warning, the HSE06 gaps were within 0.1 eV of VASP's. Its effect on the slabs is untested.", "warnings": ["Nothing tests how far the two crystals would react in time, or whether this interface could be grown. Other faces, endings or oxygen contents can give very different values."], "caution": "Some of these results are doubtful; see the notes after them.", "substrate": {"formula": "MoS2", "space_group": "R3m", "lattice_lengths_A": [3.178, 3.178, 18.608], "face": "(0001)", "cells_in_the_ending": 1, "outer_planes_before_relaxing": "S, Mo at 1.6 Å", "on_the_relaxed_bare_face": "each element's outermost atom lies at a depth of 0.0 Å for S and 1.6 Å for Mo", "hse06_gap_eV": 1.41, "r2scan_rvv10_gap_without_spin_orbit_coupling_eV": 1.02, "spin_orbit_coupling_included": true, "bare_ionisation_energy_eV": 5.74, "bare_electron_affinity_eV": 4.33}, "film": {"formula": "BiS2", "space_group": "C2/m", "lattice_lengths_A": [15.838, 4.023, 11.448], "face": "(110)", "cells_in_the_ending": 1, "outer_planes_before_relaxing": "BiS, Bi at 0.4 Å, S at 0.7 Å, S₂ at 1.3 Å", "on_the_relaxed_bare_face": "each element's outermost atom lies at a depth of 0.0 Å for S and 0.2 Å for Bi", "note": "The lattice lengths are the unstrained crystal's, and the bare levels the strained film's.", "hse06_gap_eV": 1.23, "r2scan_rvv10_gap_without_spin_orbit_coupling_eV": 1.36, "spin_orbit_coupling_included": true, "bare_ionisation_energy_eV": 5.29, "bare_electron_affinity_eV": 4.06}, "fit": "1 cell of BiS₂(110) on 9 of MoS₂(0001), with [1-10] along [41-50], in 78.7 Å² and 180 atoms; the film is strained by +4.0% and +0.1% in the plane and −1.3% along its normal", "values": {"valence_offset_eV": 0.37, "conduction_offset_eV": 0.19, "work_of_separation_J_per_m2": 0.31, "shortest_distance_across_A": 3.21, "interface_dipole_eV": -0.08, "alignment": "staggered (type II), with the lower conduction edge in MoS₂ and the higher valence edge in BiS₂"}, "standard_errors": {}, "definitions": {"valence_offset_eV": "The film's valence edge less the substrate's.", "conduction_offset_eV": "The film's conduction edge less the substrate's.", "work_of_separation_J_per_m2": "The energy to part the interface into two relaxed slabs, with the film still strained.", "shortest_distance_across_A": "The shortest distance between an atom of the substrate and one of the film.", "interface_dipole_eV": "How far joining raises the film's levels against the substrate's, from where a common vacuum level puts them."}, "search": ["the learned potential PET-MAD, with D3's dispersion, relaxed 32 placings, and has a work of separation of 0.35 J/m² for this one", "MoS₂ ends, before relaxing and in one cell of its face, in S, Mo at 1.6 Å", "BiS₂ ends, before relaxing and in one cell of its face, in BiS, Bi at 0.4 Å, S at 0.7 Å, S₂ at 1.3 Å"], "other_endings": [], "bonding": "shortest distance across 3.21 Å (S–S, the film's atom first); contacts within 1.17 times their covalent radii and 0.7 Å of both atoms' shortest: none", "structure": {"cell_A": [[-1.589, 8.256, 0.0], [-9.533, 0.0, 0.0], [0.0, 0.0, 60.48]], "symbols": "S Mo S S Mo S S Mo S S Mo S S Mo S S Mo S S Mo S S Mo S S Mo S S Mo S S Mo S S Mo S S Mo S S Mo S S Mo S S Mo S S Mo S S Mo S S Mo S S Mo S S Mo S S Mo S S Mo S S Mo S S Mo S S Mo S S Mo S S Mo S S Mo S S Mo S S Mo S S Mo S S Mo S S Mo S S Mo S S Mo S Bi S Bi S S S S S S Bi S Bi Bi S Bi S S S S S S Bi S Bi Bi S Bi S S S S S S Bi S Bi Bi S Bi S S S S S S Bi S Bi Bi S Bi S S S S S S Bi S Bi Bi S Bi S S S S S S Bi S Bi", "substrate_atoms": 108, "positions_from_the_learned_potential_A": [[-4.77, 0.93, 7.26], [-4.77, 2.76, 8.82], [-4.77, 0.93, 10.37], [-6.36, 0.0, 13.41], [-6.36, 1.83, 14.96], [-6.36, 0.0, 16.52], [-6.36, 1.83, 19.61], [-4.77, 0.92, 21.16], [-6.36, 1.83, 22.72], [-4.77, 0.91, 25.74], [-4.77, 2.74, 27.29], [-4.75, 0.92, 28.84], [-6.36, 3.68, 7.26], [-6.36, 5.51, 8.82], [-6.36, 3.68, 10.37], [-7.94, 2.75, 13.41], [-7.94, 4.59, 14.96], [-7.94, 2.75, 16.52], [-7.94, 4.59, 19.61], [-6.36, 3.67, 21.16], [-7.94, 4.59, 22.72], [-6.36, 3.66, 25.74], [-6.35, 5.48, 27.3], [-6.35, 3.65, 28.86], [-7.95, 6.43, 7.26], [-6.36, 0.01, 8.82], [-7.95, 6.43, 10.37], [-9.53, 5.5, 13.41], [-9.53, 7.34, 14.96], [-9.53, 5.5, 16.52], [-9.53, 7.34, 19.61], [-7.94, 6.42, 21.16], [-9.53, 7.34, 22.72], [-7.94, 6.41, 25.75], [-7.94, 8.25, 27.31], [-7.94, 6.4, 28.85], [-1.59, 0.93, 7.26], [-1.59, 2.76, 8.82], [-1.59, 0.93, 10.37], [-3.18, 0.0, 13.41], [-3.18, 1.83, 14.96], [-3.18, 0.0, 16.52], [-3.18, 1.83, 19.61], [-1.59, 0.92, 21.16], [-3.18, 1.83, 22.72], [-1.58, 0.9, 25.74], [-1.58, 2.74, 27.3], [-1.59, 0.9, 28.84], [-3.18, 3.68, 7.26], [-3.18, 5.51, 8.82], [-3.18, 3.68, 10.37], [-4.77, 2.75, 13.41], [-4.77, 4.59, 14.96], [-4.77, 2.75, 16.52], [-4.77, 4.59, 19.61], [-3.18, 3.67, 21.16], [-4.77, 4.59, 22.72], [-3.18, 3.66, 25.74], [-3.18, 5.51, 27.29], [-3.18, 3.67, 28.83], [-4.77, 6.43, 7.26], [-3.18, 0.01, 8.82], [-4.77, 6.43, 10.37], [-6.36, 5.5, 13.41], [-6.36, 7.34, 14.96], [-6.36, 5.5, 16.52], [-6.36, 7.34, 19.61], [-4.77, 6.42, 21.16], [-6.36, 7.34, 22.72], [-4.77, 6.41, 25.74], [-4.77, 8.24, 27.29], [-4.77, 6.41, 28.85], [-7.95, 0.93, 7.26], [-7.95, 2.76, 8.82], [-7.95, 0.93, 10.37], [-0.0, 0.0, 13.41], [-9.53, 1.83, 14.96], [-9.53, 0.0, 16.52], [-9.53, 1.83, 19.61], [-7.94, 0.92, 21.16], [-9.53, 1.83, 22.72], [-7.94, 0.91, 25.75], [-7.94, 2.74, 27.31], [-7.94, 0.91, 28.87], [-9.53, 3.68, 7.26], [-9.54, 5.51, 8.82], [-9.53, 3.68, 10.37], [-1.59, 2.75, 13.41], [-1.59, 4.59, 14.96], [-1.59, 2.75, 16.52], [-1.59, 4.59, 19.61], [-9.53, 3.67, 21.16], [-1.59, 4.59, 22.72], [-9.53, 3.66, 25.75], [-9.54, 5.49, 27.3], [-9.53, 3.66, 28.86], [-1.59, 6.43, 7.26], [-0.0, 0.01, 8.82], [-1.59, 6.43, 10.37], [-3.18, 5.5, 13.41], [-3.18, 7.34, 14.96], [-3.18, 5.5, 16.52], [-3.18, 7.34, 19.61], [-1.59, 6.42, 21.16], [-3.18, 7.34, 22.72], [-1.59, 6.41, 25.74], [-11.11, 8.24, 27.3], [-1.6, 6.41, 28.85], [-8.19, 0.64, 52.98], [-4.73, 3.36, 53.22], [-2.86, 4.92, 52.71], [-7.45, 8.13, 52.59], [-8.69, 4.41, 52.19], [-2.38, 0.43, 51.66], [-4.65, 6.71, 51.71], [-7.88, 2.72, 51.35], [-10.57, 7.24, 51.18], [-4.55, 2.03, 50.95], [-2.42, 3.68, 50.51], [-8.11, 6.46, 50.41], [-9.52, 1.38, 49.46], [-5.85, 4.32, 49.34], [-3.8, 5.83, 49.1], [-7.08, 0.71, 48.8], [-9.78, 5.34, 48.37], [-3.56, 1.29, 48.1], [-5.74, 7.55, 47.96], [-8.92, 3.54, 47.79], [-2.18, 8.1, 47.23], [-5.57, 3.06, 46.87], [-3.42, 4.52, 46.72], [-9.27, 7.48, 46.51], [-0.94, 2.25, 45.77], [-6.79, 5.2, 45.56], [-4.64, 6.67, 45.4], [-8.03, 1.64, 45.04], [-1.29, 6.19, 44.49], [-4.48, 2.18, 44.32], [-5.06, 0.18, 44.18], [-9.84, 4.43, 44.01], [-1.5, 0.73, 43.45], [-6.48, 3.95, 43.09], [-4.33, 5.41, 42.94], [-8.6, 0.12, 42.73], [-1.85, 3.14, 41.99], [-7.7, 6.09, 41.78], [-5.55, 7.56, 41.62], [-8.94, 2.53, 41.26], [-2.2, 7.08, 40.71], [-5.39, 3.06, 40.54], [-5.97, 1.07, 40.4], [-1.22, 5.32, 40.23], [-2.42, 1.62, 39.67], [-7.39, 4.84, 39.31], [-5.24, 6.3, 39.16], [-9.51, 1.0, 38.95], [-2.76, 4.03, 38.21], [-8.61, 6.98, 38.0], [-4.88, 0.19, 37.84], [-9.86, 3.42, 37.48], [-3.12, 7.97, 36.93], [-6.3, 3.95, 36.76], [-6.94, 1.96, 36.79], [-2.25, 6.17, 36.38], [-3.37, 2.53, 35.94], [-8.27, 5.69, 35.6], [-6.2, 7.18, 35.39], [-0.95, 1.86, 35.23], [-3.9, 5.05, 34.29], [-9.66, 7.84, 34.29], [-5.93, 1.22, 33.87], [-1.45, 4.29, 33.61], [-2.55, 0.52, 33.33], [-7.45, 4.76, 32.94], [-8.1, 2.79, 33.03], [-3.31, 7.08, 32.51], [-4.58, 3.35, 32.19], [-9.27, 6.6, 32.05], [-7.23, 8.03, 31.74], [-2.23, 2.65, 31.72]], "relaxed_positions_A": [[-4.77, 0.93, 7.26], [-4.77, 2.76, 8.82], [-4.77, 0.93, 10.37], [-6.36, 0.0, 13.41], [-6.36, 1.83, 14.96], [-6.36, 0.0, 16.52], [-6.36, 1.83, 19.61], [-4.77, 0.92, 21.16], [-6.36, 1.83, 22.72], [-4.77, 0.91, 25.78], [-4.77, 2.75, 27.33], [-4.76, 0.93, 28.88], [-6.36, 3.68, 7.26], [-6.36, 5.51, 8.82], [-6.36, 3.68, 10.37], [-7.94, 2.75, 13.41], [-7.94, 4.59, 14.96], [-7.94, 2.75, 16.52], [-7.94, 4.59, 19.61], [-6.36, 3.67, 21.16], [-7.94, 4.59, 22.72], [-6.36, 3.67, 25.78], [-6.36, 5.5, 27.34], [-6.36, 3.67, 28.9], [-7.95, 6.43, 7.26], [-6.36, 0.01, 8.82], [-7.95, 6.43, 10.37], [-9.53, 5.5, 13.41], [-9.53, 7.34, 14.96], [-9.53, 5.5, 16.52], [-9.53, 7.34, 19.61], [-7.94, 6.42, 21.16], [-9.53, 7.34, 22.72], [-7.95, 6.42, 25.79], [-7.94, 8.26, 27.35], [-7.95, 6.41, 28.89], [-1.59, 0.93, 7.26], [-1.59, 2.76, 8.82], [-1.59, 0.93, 10.37], [-3.18, 0.0, 13.41], [-3.18, 1.83, 14.96], [-3.18, 0.0, 16.52], [-3.18, 1.83, 19.61], [-1.59, 0.92, 21.16], [-3.18, 1.83, 22.72], [-1.59, 0.91, 25.78], [-1.59, 2.75, 27.33], [-1.6, 0.91, 28.88], [-3.18, 3.68, 7.26], [-3.18, 5.51, 8.82], [-3.18, 3.68, 10.37], [-4.77, 2.75, 13.41], [-4.77, 4.59, 14.96], [-4.77, 2.75, 16.52], [-4.77, 4.59, 19.61], [-3.18, 3.67, 21.16], [-4.77, 4.59, 22.72], [-3.18, 3.67, 25.78], [-3.18, 5.51, 27.33], [-3.18, 3.68, 28.86], [-4.77, 6.43, 7.26], [-3.18, 0.01, 8.82], [-4.77, 6.43, 10.37], [-6.36, 5.5, 13.41], [-6.36, 7.34, 14.96], [-6.36, 5.5, 16.52], [-6.36, 7.34, 19.61], [-4.77, 6.42, 21.16], [-6.36, 7.34, 22.72], [-4.78, 6.42, 25.78], [-4.77, 8.25, 27.33], [-4.77, 6.42, 28.89], [-7.95, 0.93, 7.26], [-7.95, 2.76, 8.82], [-7.95, 0.93, 10.37], [0.0, 0.0, 13.41], [-9.53, 1.83, 14.96], [-9.53, 0.0, 16.52], [-9.53, 1.83, 19.61], [-7.94, 0.92, 21.16], [-9.53, 1.83, 22.72], [-7.94, 0.92, 25.79], [-7.94, 2.75, 27.34], [-7.94, 0.91, 28.91], [-9.53, 3.68, 7.26], [-9.54, 5.51, 8.82], [-9.53, 3.68, 10.37], [-1.59, 2.75, 13.41], [-1.59, 4.59, 14.96], [-1.59, 2.75, 16.52], [-1.59, 4.59, 19.61], [-9.53, 3.67, 21.16], [-1.59, 4.59, 22.72], [-9.53, 3.66, 25.78], [-9.54, 5.5, 27.33], [-9.54, 3.67, 28.9], [-1.59, 6.43, 7.26], [-0.0, 0.01, 8.82], [-1.59, 6.43, 10.37], [-3.18, 5.5, 13.41], [-3.18, 7.34, 14.96], [-3.18, 5.5, 16.52], [-3.18, 7.34, 19.61], [-1.59, 6.42, 21.16], [-3.18, 7.34, 22.72], [-1.59, 6.42, 25.78], [-11.12, 8.25, 27.34], [-1.6, 6.42, 28.89], [-8.19, 0.63, 52.98], [-4.73, 3.34, 53.22], [-2.86, 4.91, 52.71], [-7.45, 8.12, 52.59], [-8.69, 4.4, 52.19], [-2.39, 0.41, 51.66], [-4.66, 6.7, 51.71], [-7.88, 2.71, 51.35], [-10.57, 7.22, 51.18], [-4.55, 2.02, 50.95], [-2.42, 3.67, 50.51], [-8.12, 6.45, 50.41], [-9.52, 1.37, 49.46], [-5.85, 4.31, 49.34], [-3.8, 5.81, 49.1], [-7.09, 0.7, 48.8], [-9.78, 5.33, 48.37], [-3.56, 1.27, 48.1], [-5.74, 7.53, 47.96], [-8.93, 3.53, 47.79], [-2.18, 8.08, 47.23], [-5.57, 3.05, 46.87], [-3.42, 4.51, 46.72], [-9.28, 7.47, 46.51], [-0.94, 2.24, 45.77], [-6.79, 5.19, 45.56], [-4.64, 6.66, 45.4], [-8.03, 1.63, 45.04], [-1.29, 6.18, 44.49], [-4.48, 2.16, 44.32], [-5.06, 0.17, 44.18], [-9.84, 4.42, 44.01], [-1.51, 0.72, 43.45], [-6.48, 3.93, 43.09], [-4.33, 5.4, 42.94], [-8.6, 0.1, 42.73], [-1.85, 3.13, 41.99], [-7.7, 6.08, 41.78], [-5.55, 7.54, 41.62], [-8.95, 2.52, 41.26], [-2.21, 7.07, 40.71], [-5.39, 3.05, 40.54], [-5.98, 1.05, 40.4], [-1.22, 5.31, 40.23], [-2.42, 1.6, 39.67], [-7.4, 4.82, 39.31], [-5.24, 6.28, 39.16], [-9.51, 0.99, 38.95], [-2.77, 4.02, 38.21], [-8.62, 6.97, 38.0], [-4.88, 0.18, 37.84], [-9.86, 3.4, 37.48], [-3.12, 7.96, 36.93], [-6.3, 3.94, 36.76], [-6.96, 1.95, 36.74], [-2.24, 6.18, 36.36], [-3.37, 2.53, 35.9], [-8.26, 5.67, 35.62], [-6.2, 7.18, 35.38], [-0.92, 1.87, 35.26], [-3.91, 5.05, 34.29], [-9.66, 7.84, 34.3], [-5.95, 1.2, 33.89], [-1.44, 4.31, 33.63], [-2.54, 0.5, 33.35], [-7.44, 4.74, 32.91], [-8.12, 2.77, 33.02], [-3.28, 7.08, 32.48], [-4.54, 3.36, 32.16], [-9.28, 6.56, 32.09], [-7.25, 8.02, 31.73], [-2.18, 2.63, 31.79]], "largest_force_eV_per_A": 0.027}, "notes_on_the_results": {"warnings": ["The comparison with measurements had no search of the whole zone, and took every spin–orbit shift from r²SCAN, so it doesn't test how the edges of BiS₂ are found here."]}, "run_times": ["structure search with the learned potential PET-MAD and D3 (180 atoms): 350 s on 16 vCPUs (AMD EPYC).", "r²SCAN+rVV10 potentials and edges of a bulk crystal in our DFT code, 2 runs (3 to 12 atoms): 9 to 11 s each on 16 vCPUs (AMD EPYC, Intel Xeon).", "HSE06 band edges of a bulk crystal in our DFT code, 2 runs (3 to 12 atoms): 14 to 17 s each on 16 vCPUs (AMD EPYC).", "r²SCAN+rVV10 relaxation of a slab in our DFT code, 3 runs (72 to 180 atoms): 38 to 408 s each on 16 vCPUs (AMD EPYC, Intel Xeon).", "r²SCAN+rVV10 single point of a slab in our DFT code, 3 runs (72 to 180 atoms): 42 to 463 s each on 16 vCPUs (AMD EPYC, Intel Xeon).", "HSE06 band edges of MoS₂, at listed points and over the zone, in our DFT code (3 atoms): 16 s on 16 vCPUs (AMD EPYC).", "HSE06 band edges of BiS₂, at listed points and over the zone, in our DFT code (12 atoms): 21 s on 16 vCPUs (AMD EPYC).", "HSE06 band edges of BiS₂ over the zone, without and with spin–orbit coupling, each started from r²SCAN, in our DFT code (12 atoms): 259 s on 16 vCPUs (Intel Xeon)."]}